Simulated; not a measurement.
{"property": "segregation of a dopant, solute or vacancy to a planar fault", "host": "Ag", "host_structure": "fcc", "fault": "top of the slip by 1/6[1 1 -2] on (1 1 1)", "guest": "Fe on a site of Ag", "series": ["Guests on sites of Ag at the top of the slip by 1/6[1 1 -2] on (1 1 1) in fcc Ag"], "definition": "A segregation energy is that of the cell with the guest at a site, less that with it at the reference, 10.7 Å from the fault's middle. A negative one means that the fault binds the guest. The crystal has slipped by 0.52 of the vector, where its energy is highest, so a negative one lowers the barrier to slip.", "method": "r²SCAN, with plane waves and PAW, in a fixed periodic cell of 108 sites, in which the faults lie 21 Å apart and the guest 10.1 Å from its images. The learned potential PET-MAD, which knows no charge, relaxed 15 starts, with the guest or its neighbours pushed off each site. r²SCAN relaxed every atom, from each ideal site, keeping each start's symmetry, with each atomic plane's centre held sideways. The plane waves faded out smoothly about a cutoff of 510 eV, with Gaussian smearing of 0.2 eV, and energies are taken to zero width. It was relaxed on 4×4×1 k-points, and its energy is on 6×6×2. The DFT code's search for lower electronic states ran on each final structure, on the coarser mesh, and included magnetic ones. PBEsol and RPBE repeated the main sites as single points on r²SCAN's structures, at 390 and 390 eV. The structures were scaled by 0.988 for PBEsol and 1.026 for RPBE, which brings the pure host to that functional's own volume. There is no spin–orbit coupling, and no vibration or temperature. Neighbours are listed out to 3.54 Å, or to 1.22 times the nearest one's distance if that is more.", "known_errors": "These segregation energies haven't been checked against measurements. Wider or longer cells, or denser k-meshes, moved the energies of ten substitutional solutes in nonmagnetic elemental metals by 0.005 eV (5%) on average, and at most by 0.02. Larger cells weren't tried in compounds. A search with three times the starts and no symmetry changed one of 13 cases drawn at random, none of them an interstitial, by over 0.01 eV. That was Ni in TiN, by 0.06, which can leave its site in several directions. A metal's expansion is an estimate, corrected by the finer mesh's stress and a guessed stiffness, and can differ by 0.05 Å from its relaxed structure's.", "segregation_energy_on_the_site_nearest_the_fault's_middle_eV": {"r2SCAN": 0.014, "PBEsol": 0.045, "RPBE": 0.019}, "agreement": "The methods agree on the sign. They span 0.031, or 119% of their mean size.", "lowest_site_near_the_fault": {"height_ang": -3.59, "segregation_energy_eV": {"r2SCAN": 0.003, "PBEsol": 0.009, "RPBE": 0.001}}, "sites": [{"height_ang": -1.22, "segregation_energy_eV": {"r2SCAN": 0.014, "PBEsol": 0.045, "RPBE": 0.019}, "r2SCAN": {"without_the_guest": {"neighbours_ang": "2 Ag at 2.839, 9 Ag at 2.904, 1 Ag at 3.479, 1 Ag at 3.527", "bader_charge_e": 0.0}, "neighbours_ang": "2 Ag at 2.794, 4 Ag at 2.858, 3 Ag at 2.875, 2 Ag at 2.880, 1 Ag at 3.492, 1 Ag at 3.520", "move_off_the_site_ang": 0.01, "bader_charge_e": 0.5, "moment_muB": 3.16, "segregation_on_the_coarser_mesh_eV": 0.012}}, {"height_ang": -3.59, "segregation_energy_eV": {"r2SCAN": 0.003, "PBEsol": 0.009, "RPBE": 0.001}, "r2SCAN": {"without_the_guest": {"neighbours_ang": "12 Ag at 2.903", "bader_charge_e": 0.0}, "neighbours_ang": "6 Ag at 2.864, 6 Ag at 2.876", "move_off_the_site_ang": 0.0, "bader_charge_e": 0.5, "moment_muB": 3.16, "segregation_on_the_coarser_mesh_eV": 0.003}}, {"height_ang": -5.96, "segregation_energy_eV": {"r2SCAN": 0.003}, "r2SCAN": {"without_the_guest": {"neighbours_ang": "12 Ag at 2.903", "bader_charge_e": 0.0}, "neighbours_ang": "6 Ag at 2.862, 6 Ag at 2.878", "move_off_the_site_ang": 0.0, "bader_charge_e": 0.5, "moment_muB": 3.15, "segregation_on_the_coarser_mesh_eV": 0.004}}, {"height_ang": -8.33, "segregation_energy_eV": {"r2SCAN": 0.002}, "r2SCAN": {"without_the_guest": {"neighbours_ang": "12 Ag at 2.903", "bader_charge_e": 0.0}, "neighbours_ang": "6 Ag at 2.862, 6 Ag at 2.878", "move_off_the_site_ang": 0.0, "bader_charge_e": 0.5, "moment_muB": 3.15, "segregation_on_the_coarser_mesh_eV": 0.003}}, {"height_ang": -10.7, "role": "the reference", "stands_at_eV": 0.0, "r2SCAN": {"without_the_guest": {"neighbours_ang": "12 Ag at 2.903", "bader_charge_e": 0.0}, "neighbours_ang": "6 Ag at 2.864, 6 Ag at 2.876", "move_off_the_site_ang": 0.0, "bader_charge_e": 0.5, "moment_muB": 3.16}}], "change_in_the_fault's_energy_for_each_percent_of_those_sites_mJ_per_m2": {"about": "It's an estimate for dilute guests spread at random, with no segregation. One part sums the energies on the 6 atomic planes of Ag nearest the fault, and is uncertain by about 0.7, from the reference alone. The other is from the fault's own stress, as each per cent changes the lattice by −0.065%, taken as alike along all axes.", "r2SCAN": 0.4, "its_parts": {"from_the_sites": 0.9, "from_the_lattice": -0.5}}, "relaxation_volume_at_the_reference_from_the_cell's_pressure_r2SCAN_ang3": -3.4, "clean_fault_r2SCAN": {"energy_mJ_per_m2": 103, "expansion_along_the_normal_ang": 0.07, "volume_for_each_site_ang3": 17.36}, "perfect_crystal_r2SCAN": {"space_group": "Fm-3m (225)", "unstrained_cell_to_which_the_indices_refer": {"a_ang": 4.105, "b_ang": 4.105, "c_ang": 4.105, "alpha": 90.0, "beta": 90.0, "gamma": 90.0}, "bulk_modulus_at_fixed_shape_and_sites_GPa": 103}, "structures_r2SCAN": {"about": "The atoms are those nearest the guest, in Å from it, with z along the fault's normal.", "cell_ang": [[8.708, -5.028, 0.0], [0.0, 10.055, 0.0], [0.755, 0.436, 21.407]], "at_a_height_of_-1.22_ang": ["Fe 0.000 0.000 0.000", "Ag 0.728 -1.226 2.403", "Ag -0.697 1.244 2.403", "Ag 1.425 2.476 0.002", "Ag 2.857 -0.004 0.002", "Ag 1.415 -2.483 -0.006", "Ag -1.443 2.467 -0.006", "Ag 1.424 -0.832 -2.354", "Ag -0.009 1.649 -2.354", "Ag -1.445 -0.834 -2.345", "Ag -1.448 -2.490 0.003", "Ag -2.880 -0.009 0.003", "Ag -2.162 -1.248 2.442", "Ag 2.197 1.268 2.440", "Ag 2.896 1.672 -2.371", "Ag -0.013 -3.362 -2.371", "Ag -2.919 1.670 -2.371", "Ag -0.708 -3.759 2.433", "Ag -3.609 1.267 2.433", "Ag 3.645 -1.246 2.435", "Ag 0.743 3.780 2.435", "Ag -0.707 -0.408 4.807", "Ag 2.190 -3.752 2.427", "Ag -2.154 3.772 2.427", "Ag 4.341 2.507 0.002", "Ag 2.884 -3.355 -2.366", "Ag -1.463 4.175 -2.366", "Ag -0.014 5.019 -0.001", "Ag 4.340 -2.521 -0.001", "Ag 1.441 0.832 -4.741"], "at_the_reference": ["Fe 0.000 0.000 0.000", "Ag 1.429 0.825 2.340", "Ag -1.429 -0.825 -2.340", "Ag 1.429 2.484 -0.005", "Ag 2.865 -0.005 -0.005", "Ag -1.429 -2.484 0.005", "Ag -2.865 0.005 0.005", "Ag 0.003 -1.660 2.347", "Ag 1.436 -0.832 -2.347", "Ag -1.436 0.832 2.347", "Ag -0.003 1.660 -2.347", "Ag 1.439 -2.492 0.000", "Ag -1.439 2.492 0.000", "Ag 2.903 1.676 -2.370", "Ag -2.903 -1.676 2.370", "Ag -0.002 -3.357 -2.369", "Ag 2.908 -1.677 2.369", "Ag -2.908 1.677 -2.369", "Ag 0.002 3.357 2.369", "Ag 2.898 3.346 2.362", "Ag -4.347 -0.836 -2.362", "Ag 4.347 0.836 2.362", "Ag -2.898 -3.346 -2.362", "Ag 1.450 0.837 -4.734", "Ag -1.450 -0.837 4.734", "Ag 1.452 -0.838 4.735", "Ag 0.000 -1.676 -4.735", "Ag 1.454 -4.186 2.366", "Ag 2.898 -3.352 -2.366", "Ag -2.898 3.352 2.366"]}, "run_times": ["r²SCAN relaxation of the perfect crystal, in the DFT code (1 atoms): 11 s on 8 vCPUs (AMD EPYC).", "r²SCAN single points of the perfect crystal, in the DFT code (9 atoms): 43 s on 8 vCPUs (AMD EPYC).", "r²SCAN relaxations and single points along a slip, in the DFT code, 2 runs (9 atoms): 97 to 761 s each on 16 vCPUs (AMD EPYC).", "a search of a guest's sites and forms on the learned potential PET-MAD (108 atoms): 39 s on 16 vCPUs (AMD EPYC).", "r²SCAN runs of the wide cell without a guest, in the DFT code, 2 runs (108 atoms): 105 to 490 s each on 16 vCPUs (AMD EPYC, Intel Xeon 6975P-C).", "r²SCAN relaxation and single point of a guest at one site, in the DFT code, 4 runs (108 atoms): 3,177 to 6,996 s each on 16 vCPUs (Intel Xeon 6975P-C).", "r²SCAN relaxation and single point of a guest at one site, in the DFT code (108 atoms): 173 s on one H100.", "PBEsol search for the perfect crystal's volume, in the DFT code (1 atoms): 5 s on 8 vCPUs (AMD EPYC).", "PBEsol single points on r²SCAN's structures, in the DFT code, 3 runs (108 atoms): 498 to 937 s each on 16 vCPUs (AMD EPYC 9755, Intel Xeon).", "RPBE search for the perfect crystal's volume, in the DFT code (1 atoms): 6 s on 8 vCPUs (AMD EPYC).", "RPBE single points on r²SCAN's structures, in the DFT code, 3 runs (108 atoms): 1,449 to 2,444 s each on 16 vCPUs (AMD EPYC 9755, Intel Xeon, Intel Xeon 6975P-C)."]}